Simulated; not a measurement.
{"property": "nucleation of a metal on a surface: a small cluster", "metal": "W", "atoms": 2, "substrate": "Si(100)-(2×1), with one OH and one H on each dimer, and every OH on the same side of the row", "series": ["W clusters on Si(100)-(2×1), with one OH and one H on each dimer, and every OH on the same side of the row, by the number of atoms", "Clusters of 2 atoms on Si(100)-(2×1), with one OH and one H on each dimer, and every OH on the same side of the row, by the metal", "Clusters of 2 W atoms, by the substrate"], "slab": "The slab was cut from the bulk crystal, with 7 atomic layers and an H-capped back. The lowest 2 layers and their H are held. Its cell has 84 atoms.", "method": "Plane-wave PAW DFT, with a dipole correction, a 2×2 k-mesh shifted off Γ and 0.03 eV of Gaussian smearing, from which the energies are extrapolated to none. r²SCAN+rVV10 (cutoff 570 eV) chose the structures. PBEsol (510 eV) and rev-vdW-DF2 (510 eV) relaxed those again wherever they give a value, with no wider search. All are on r²SCAN+rVV10's lattice. HSE06+D3(BJ) (510 eV) gives single points on r²SCAN+rVV10's structures. In the DFT code each final energy had a search for lower electronic states with collinear spins, which doesn't try every magnetic order. There is no spin–orbit, zero-point or thermal term, and no vibrations were calculated. The free atom is in each method's lowest state, which needn't be the real atom's.", "search": "The learned potentials PET-MAD-S v1.6.0 and PET-OMat-S v1.0.0 (with D3) and a third one relaxed 486 random, grown and altered starts, some of them as deep as the lone adatom, and any that split or came within 4.3 Å of its periodic image was dropped. r²SCAN+rVV10 at 450 eV on a 1×1 k-mesh shifted off Γ began to relax 22 of their low structures, and went on with 9, of which 3 had the full settings. A potential also chose some of the relaxations' steps, but every structure here ends on DFT's own forces (at most 0.06 eV/Å, or 0.08 in the other relaxed methods). The lone adatom was relaxed from a structure that another search had found.", "definitions": "On the learned potentials most of this metal's clusters break bonds of this surface, so flat and heaped ones aren't compared. The energies are of the lowest structure that was met by relaxing clusters onto the surface, and include any reaction, so the binding against free atoms is only a lower bound. A positive binding is a gain.", "known_errors": "This method missed our own marks against measurements. In r²SCAN+rVV10, dimers' binding on metals had a median error of 47% (0.09 eV; always guessing the measured median gives 34%), too strong in 6 of 14, with the right sign in 10 of 11 changes over 0.1 eV. Lone atoms' binding, nearly all on metals, had a median error of 26% (0.53 eV; always guessing the measured median gives 15%), too strong in 21 of 26, with the right sign in 48 of 62 changes over 0.1 eV. Whether the flat cluster of six is the lower gave the observed wetting in 50 of 59 pairs, and wrongly said 'wets' in 9 and 'does not wet' in 0, while guessing that metals alone are wetted gets 50. No nitride, silica or passivated face was among these. A search of twice the effort from another seed, on 5 random pairs of this sort, ended over 0.1 eV lower for 3 of 10 structures and as much higher for 1 (by at most 0.6 eV, or 4% of that one's binding against free atoms).", "doubts": ["Some of these results are doubtful; see the notes after them."], "energies_eV": {"binding per atom, against lone adatoms": {"r²SCAN+rVV10": 0.25, "PBEsol": 0.33, "rev-vdW-DF2": 0.34, "HSE06+D3(BJ)": 0.22}, "energy per atom over the bulk metal": {"r²SCAN+rVV10": 3.01, "PBEsol": 2.53, "rev-vdW-DF2": 2.91}, "binding per atom, against free atoms": {"r²SCAN+rVV10": 5.34, "PBEsol": 6.61, "rev-vdW-DF2": 5.82, "HSE06+D3(BJ)": 5.29}}, "agreement_on_the_sign": {"binding per atom, against lone adatoms": "all 4 methods agree"}, "structures_in_r²SCAN+rVV10": {"surface_cell_ang": [[10.87, 0.0], [0.0, 10.87]], "lowest": {"shape": "a line", "distances_between_neighbours_ang": [3.26], "each_atom's_nearest_in_the_slab_ang": ["Si 2.40, Si 2.42, Si 2.47, Si 2.47, Si 2.53, Si 2.57", "Si 2.39, Si 2.49, Si 2.50, Si 2.58, Si 2.64"], "heights_over_the_clean_slab's_highest_atom_but_H_ang": [-2.75, -2.68], "slab_bonds_parted": {"Si–Si": 1}, "largest_move_of_a_slab_atom_but_H_ang": 0.98, "atoms'_Hirshfeld_moments_muB": [0.0, 0.0], "moment_of_the_cell_muB": 0.0, "highest_filled_and_lowest_empty_level_on_the_mesh_from_the_vacuum_eV": [-4.08, -3.62], "binding_within_the_cluster_lifted_off_and_frozen_eV": 1.18, "binding_of_that_frozen_cluster_to_the_slab_eV": 9.5, "distance_to_its_periodic_image_ang": 8.9, "atoms_from_its_middle_ang": ["W 1.15 -1.15 -0.03", "W -1.15 1.15 0.03"], "nearest_slab_atoms_ang": ["Si -0.17 -0.19 1.76", "Si 2.48 -2.47 1.46", "Si 2.72 0.10 -1.47", "Si 0.00 -2.75 -1.53", "Si 0.17 2.69 -1.42", "Si -2.72 -0.10 -1.45", "Si 1.42 1.36 0.15", "Si -1.40 -1.47 -0.03", "Si -1.26 1.29 -2.71", "Si 1.40 -1.36 -2.83", "Si 4.02 -1.36 0.08", "Si -1.28 4.03 -0.01", "Si 1.39 -4.03 0.07", "Si -4.05 1.30 0.00", "Si -3.04 3.04 1.25"]}}, "states_in_HSE06+D3(BJ)": {"lowest": {"moment_of_the_cell_muB": 0.0, "highest_filled_and_lowest_empty_level_on_the_mesh_from_the_vacuum_eV": [-4.23, -3.5]}, "clean slab": {"band_edges_from_the_vacuum_on_a_2x2_mesh_through_Gamma_eV": [-5.15, -3.41]}}, "lone_adatom": {"binding_against_the_free_atom_eV": {"r²SCAN+rVV10": 5.1, "PBEsol": 6.29, "rev-vdW-DF2": 5.48, "HSE06+D3(BJ)": 5.07}, "in_r²SCAN+rVV10": {"each_atom's_nearest_in_the_slab_ang": ["Si 2.32, Si 2.35, Si 2.36, Si 2.41"], "heights_over_the_clean_slab's_highest_atom_but_H_ang": [-2.91], "slab_bonds_parted": {"Si–Si": 1}, "largest_move_of_a_slab_atom_but_H_ang": 0.66, "atoms'_Hirshfeld_moments_muB": [0.0], "moment_of_the_cell_muB": 0.0, "highest_filled_and_lowest_empty_level_on_the_mesh_from_the_vacuum_eV": [-4.15, -3.6]}}, "free_atom's_unpaired_electrons": {"r²SCAN+rVV10": 6.0, "PBEsol": 6.0, "rev-vdW-DF2": 6.0, "HSE06+D3(BJ)": 6.0}, "bulk_metal_cohesive_energy_eV": {"r²SCAN+rVV10": 8.35, "PBEsol": 9.14, "rev-vdW-DF2": 8.73}, "clean_slab_in_r²SCAN+rVV10": {"band_edges_from_the_vacuum_on_a_2x2_mesh_through_Gamma_eV": [-4.86, -3.55]}, "notes_on_the_results": {"doubts": ["Under the lone adatom, a slab atom over 4.5 Å away moved by 1.5 Å, so its energy may include a change of the surface itself.", "The lone adatom lies 2.9 Å below the slab's highest atom but H, and so in the surface or a hollow of it.", "An atom of the lowest cluster lies 2.8 Å below the slab's highest atom but H, and so in the surface or a hollow of it.", "The cluster that the energies use lies wholly beneath the slab's top layer, so they say nothing of how the metal binds to this surface or wets it.", "On the learned potentials, bonds of the slab parted under 100% of the clusters of four that were let down on it. Such structures are many, so a lower one may well have been missed, for the lone adatom too."]}, "run_times": ["relaxations with a learned potential, and not DFT, 3 runs (85 to 86 atoms): 8 to 31 s each on one shared H100.", "search for a cluster's structures on the learned potential PET-MAD-S v1.6.0, 2 runs (85 to 86 atoms): 492 to 1,000 s each on 8 vCPUs (AMD EPYC, Intel Xeon).", "search for a cluster's structures on the learned potential PET-OMat-S v1.0.0, 2 runs (85 to 86 atoms): 700 to 787 s each on 8 vCPUs (AMD EPYC, Intel Xeon).", "r²SCAN+rVV10 points of a first look at a cluster, in the DFT code, 9 runs (85 to 86 atoms): 158 to 378 s each on 8 vCPUs (AMD EPYC, AMD EPYC 9755, Intel Xeon).", "r²SCAN+rVV10 points of a first look at a cluster (first steps chosen on PET-MAD-S v1.6.0, corrected to them), in the DFT code, 5 runs (85 to 86 atoms): 155 to 453 s each on 8 vCPUs (AMD EPYC, AMD EPYC 9755, Intel Xeon).", "r²SCAN+rVV10 points of a first look at a cluster (first steps chosen on PET-OMat-S v1.0.0, corrected to them), in the DFT code, 6 runs (85 to 86 atoms): 144 to 416 s each on 8 vCPUs (AMD EPYC, AMD EPYC 9755, Intel Xeon).", "r²SCAN+rVV10 points that relax a cluster (first steps chosen on PET-MAD-S v1.6.0, corrected to them), in the DFT code, 2 runs (86 atoms): 80 to 148 s each on 8 vCPUs (AMD EPYC).", "r²SCAN+rVV10 points that relax a cluster, in the DFT code, 5 runs (85 to 86 atoms): 35 to 204 s each on 8 vCPUs (AMD EPYC, Intel Xeon).", "r²SCAN+rVV10 points that relax a cluster, with the search for lower states (first steps chosen on PET-MAD-S v1.6.0, corrected to them), in the DFT code, 2 runs (86 atoms): 239 to 362 s each on 16 vCPUs (AMD EPYC).", "search for a cluster's structures at the lone adatom's depth, on the learned potential PET-MAD-S v1.6.0, 4 runs (86 atoms): 145 to 217 s each on 16 vCPUs (AMD EPYC, Intel Xeon).", "search for a cluster's structures at the lone adatom's depth, on the learned potential PET-OMat-S v1.0.0, 4 runs (86 atoms): 146 to 210 s each on 16 vCPUs (AMD EPYC, Intel Xeon).", "r²SCAN+rVV10 points of a first look at a cluster (first steps chosen on PET-MAD-S v1.6.0, corrected to them), in the DFT code, 6 runs (86 atoms): 21 to 38 s each on one H100.", "r²SCAN+rVV10 points that relax a cluster (first steps chosen on PET-MAD-S v1.6.0, corrected to them), in the DFT code, 4 runs (86 atoms): 22 to 36 s each on one H100.", "r²SCAN+rVV10 points of a first look at a cluster (first steps chosen on PET-OMat-S v1.0.0, corrected to them), in the DFT code, 4 runs (86 atoms): 19 to 27 s each on one H100.", "r²SCAN+rVV10 points that relax a cluster, with the search for lower states (first steps chosen on PET-MAD-S v1.6.0, corrected to them), in the DFT code (86 atoms): 39 s on one H100.", "PBEsol points that relax a cluster, with the search for lower states (first steps chosen on PET-MAD-S v1.6.0, corrected to them), in the DFT code (86 atoms): 25 s on one H100.", "rev-vdW-DF2 points that relax a cluster, with the search for lower states (first steps chosen on PET-MAD-S v1.6.0, corrected to them), in the DFT code (86 atoms): 32 s on one H100.", "HSE06+D3(BJ) single point of a cluster on its slab, with the search for lower states, in the DFT code, 3 runs (85 to 86 atoms): 31 to 36 s each on one H100.", "r²SCAN+rVV10 single points of a cluster lifted off its slab, with the search for lower states, in the DFT code (2 atoms): 11 s on one H100.", "r²SCAN+rVV10 points that relax a cluster, with the search for lower states, in the DFT code, 2 runs (85 to 86 atoms): 16 to 25 s each on one H100.", "r²SCAN+rVV10 relaxation of a clean slab (84 atoms): 147 s on 16 vCPUs (Intel Xeon).", "test of whether clusters break a slab's bonds, on the learned potential PET-MAD-S v1.6.0 (88 atoms): 238 s on 4 vCPUs (Intel Xeon).", "test of whether clusters break a slab's bonds, on the learned potential PET-OMat-S v1.0.0 (88 atoms): 177 s on 4 vCPUs (Intel Xeon).", "drawing of a cluster's random starts, 5 runs (85 to 87 atoms): 2 to 3 s each on 4 vCPUs (Intel Xeon).", "r²SCAN+rVV10 points that relax a cluster, with the search for lower states, in the DFT code (85 atoms): 174 s on 16 vCPUs (AMD EPYC).", "PBEsol relaxation of a clean slab, 2 runs (84 atoms): 34 to 53 s each on 16 vCPUs (AMD EPYC, Intel Xeon Platinum 8488C).", "PBEsol points that relax a cluster, with the search for lower states, in the DFT code (85 atoms): 93 s on 16 vCPUs (Intel Xeon).", "rev-vdW-DF2 relaxation of a clean slab, 2 runs (84 atoms): 42 to 206 s each on 16 vCPUs (AMD EPYC, Intel Xeon 6975P-C).", "rev-vdW-DF2 points that relax a cluster, with the search for lower states, in the DFT code (85 atoms): 106 s on 16 vCPUs (AMD EPYC).", "PBEsol points that relax a cluster, with the search for lower states, in the DFT code (85 atoms): 31 s on one H100.", "rev-vdW-DF2 points that relax a cluster, with the search for lower states, in the DFT code (85 atoms): 18 s on one H100.", "r²SCAN+rVV10 single point of a clean slab, with the search for lower states, in the DFT code (84 atoms): 63 s on 16 vCPUs (AMD EPYC).", "r²SCAN+rVV10 states of a free atom in the DFT code (1 atoms): 43 s on 8 vCPUs (AMD EPYC).", "r²SCAN+rVV10 relaxation of a bulk metal in the DFT code (1 atoms): 11 s on 8 vCPUs (AMD EPYC).", "r²SCAN+rVV10 single point of a clean slab, for its band edges, in the DFT code (84 atoms): 10 s on 32 vCPUs (AMD EPYC).", "PBEsol single point of a clean slab, with the search for lower states, in the DFT code (84 atoms): 29 s on 16 vCPUs (AMD EPYC).", "PBEsol states of a free atom in the DFT code (1 atoms): 14 s on 8 vCPUs (AMD EPYC).", "PBEsol relaxation of a bulk metal in the DFT code (1 atoms): 8 s on 8 vCPUs (AMD EPYC).", "rev-vdW-DF2 single point of a clean slab, with the search for lower states, in the DFT code (84 atoms): 103 s on 16 vCPUs (AMD EPYC 9755).", "rev-vdW-DF2 states of a free atom in the DFT code (1 atoms): 27 s on 8 vCPUs (AMD EPYC).", "rev-vdW-DF2 relaxation of a bulk metal in the DFT code (1 atoms): 9 s on 8 vCPUs (AMD EPYC).", "HSE06+D3(BJ) single point of a clean slab, with the search for lower states, in the DFT code (84 atoms): 336 s on 32 vCPUs (AMD EPYC).", "HSE06+D3(BJ) states of a free atom in the DFT code (1 atoms): 36 s on 8 vCPUs (AMD EPYC).", "HSE06+D3(BJ) single point of a clean slab, for its band edges, in the DFT code (84 atoms): 23 s on 32 vCPUs (AMD EPYC)."]}